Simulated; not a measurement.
{"series": "Adsorption of SiH4 on monoclinic HfO₂(001), beyond DFT", "what_changes": "how the surface is ended", "about": "These values are gathered from the members' own records, and the series may have further members that aren't given here. A pair of members is compared in the methods that have both. The methods disagree on it if two put it in opposite orders, each by more than any stated margin, and it's otherwise too close to tell if one is within that margin. Signs are counted likewise. A percentage is null where the mean size is within the margin. Agreement between methods doesn't show that they're right.", "quantities": [{"quantity": "adsorption energy, in eV", "methods_and_checks": ["Plane-wave PAW DFT, with one adsorbate in a periodic slab's cell. A learned potential proposed the poses, r²SCAN+rVV10 relaxed the best, and the other functionals took its lowest structure, which they relaxed again on metals and left as it was elsewhere, so another form may be lower in them. Each value is for the lowest structure found in which the adsorbate stays whole, counted from the clean slab and the free adsorbate, and is negative for binding. A member that reacted in every start, or in effect in its lowest structure, is missing. Reactions weren't searched for and no barrier was calculated, so a member with no remark on a lower product may be only metastable too. Members can also differ in their cell, as each one's coverage shows, and unlike surfaces in their slab's thickness and in how fully they're ended. The methods beyond DFT are single points on r²SCAN+rVV10's structures. The RPA takes the whole slab and PBEsol's orbitals, and rSE adds renormalised single excitations. A CCSD(T)-corrected value is RPA+rSE's on the slab, or failing that r²SCAN+rVV10's, plus CCSD(T)'s difference from it on a capped cluster."], "members": [{"member": "bare monoclinic HfO₂(001)", "note": "0.9 per nm²; Si bonded to the surface's O at 1.68 Å, with 1 Hf–O bond of the slab opened; counted from a metastable form of the clean slab; the search also met a lower product of a reaction, at -1.99 eV in r²SCAN+rVV10; in r²SCAN+rVV10 its class is unchecked against measurements; in RPA+rSE its class is unchecked against measurements", "RPA+rSE": -1.49, "RPA": -1.34, "r²SCAN+rVV10": -1.62, "rev-vdW-DF2": -1.21, "RPBE-D3": -0.99, "HSE06-D3": -1.75, "ωB97M-V": -1.51}, {"member": "fluorinated monoclinic HfO₂(001), with 7.6 bridging F per nm²", "note": "0.9 per nm²; H bonded to the surface's Hf at 2.27 Å; counted from a metastable form of the clean slab; in r²SCAN+rVV10 its class is unchecked against measurements; in RPA+rSE its class is unchecked against measurements", "RPA+rSE": -0.46, "RPA": -0.33, "r²SCAN+rVV10": -0.45, "rev-vdW-DF2": -0.36, "RPBE-D3": -0.33, "HSE06-D3": -0.49, "ωB97M-V": -0.47}, {"member": "aminated monoclinic HfO₂(001), with 3.8 bridging NH₂ and 3.8 bridging OH per nm²", "note": "0.9 per nm²; H partly bonded to the surface's Hf at 2.64 Å; counted from a metastable form of the clean slab; in r²SCAN+rVV10 its class is unchecked against measurements; in RPA+rSE its class is unchecked against measurements", "RPA+rSE": -0.33, "RPA": -0.21, "r²SCAN+rVV10": -0.34, "rev-vdW-DF2": -0.28, "RPBE-D3": -0.33, "HSE06-D3": -0.42, "ωB97M-V": -0.38}, {"member": "hydroxylated monoclinic HfO₂(001), with 7.6 bridging OH per nm²", "note": "0.9 per nm²; no bond to the surface; in r²SCAN+rVV10 its class is unchecked against measurements; in RPA+rSE its class is unchecked against measurements", "RPA+rSE": -0.32, "RPA": -0.21, "r²SCAN+rVV10": -0.34, "rev-vdW-DF2": -0.27, "RPBE-D3": -0.32, "HSE06-D3": -0.4, "ωB97M-V": -0.37}], "agreement": {"margin": 0.05, "all methods": {"on_each_member's_sign": {"agree": 4, "disagree": 0}, "on_each_pair's_order": {"agree": 3, "disagree": 0, "too_close_to_tell": 3}}, "RPA against RPA+rSE": {"on_each_member's_sign": {"agree": 4, "disagree": 0}, "on_each_pair's_order": {"agree": 5, "disagree": 0, "too_close_to_tell": 1}, "mean_difference": 0.128, "mean_absolute_difference_as_percent_of_the_mean_size": 19.6, "mean_absolute_difference_in_changes_between_members_as_percent_of_their_mean_size": 3.6}, "r²SCAN+rVV10 against RPA+rSE": {"on_each_member's_sign": {"agree": 4, "disagree": 0}, "on_each_pair's_order": {"agree": 5, "disagree": 0, "too_close_to_tell": 1}, "mean_difference": -0.0375, "mean_absolute_difference_as_percent_of_the_mean_size": 6.5, "mean_absolute_difference_in_changes_between_members_as_percent_of_their_mean_size": 11.8}, "rev-vdW-DF2 against RPA+rSE": {"on_each_member's_sign": {"agree": 4, "disagree": 0}, "on_each_pair's_order": {"agree": 5, "disagree": 0, "too_close_to_tell": 1}, "mean_difference": 0.12, "mean_absolute_difference_as_percent_of_the_mean_size": 18.5, "mean_absolute_difference_in_changes_between_members_as_percent_of_their_mean_size": 20.3}, "RPBE-D3 against RPA+rSE": {"on_each_member's_sign": {"agree": 4, "disagree": 0}, "on_each_pair's_order": {"agree": 3, "disagree": 0, "too_close_to_tell": 3}, "mean_difference": 0.158, "mean_absolute_difference_as_percent_of_the_mean_size": 24.2, "mean_absolute_difference_in_changes_between_members_as_percent_of_their_mean_size": 44.8}, "HSE06-D3 against RPA+rSE": {"on_each_member's_sign": {"agree": 4, "disagree": 0}, "on_each_pair's_order": {"agree": 5, "disagree": 0, "too_close_to_tell": 1}, "mean_difference": -0.115, "mean_absolute_difference_as_percent_of_the_mean_size": 17.7, "mean_absolute_difference_in_changes_between_members_as_percent_of_their_mean_size": 19.2}, "ωB97M-V against RPA+rSE": {"on_each_member's_sign": {"agree": 4, "disagree": 0}, "on_each_pair's_order": {"agree": 5, "disagree": 0, "too_close_to_tell": 1}, "mean_difference": -0.0325, "mean_absolute_difference_as_percent_of_the_mean_size": 5.0, "mean_absolute_difference_in_changes_between_members_as_percent_of_their_mean_size": 4.1}}}]}